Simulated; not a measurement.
{"property": "local vibrational modes of a defect", "host": "crystalline InGaZnO₄, with Ga and Zn ordered in rows", "formula": "InGaZnO4", "defect": "Si on a site of Ga paired with a vacancy of Zn", "symbol": "Si_Ga–v_Zn", "charge": "-1", "space_group_of_the_host": "P2/m", "series": ["Local modes of Si on a site of Ga paired with another defect, in crystalline InGaZnO₄, with Ga and Zn ordered in rows", "Local modes of Si_Ga–v_Zn in crystalline InGaZnO₄, with Ga and Zn ordered in rows, by charge", "Local modes of Si_Ga–v_Zn(-1) across hosts"], "method": "Every value is calculated by DFT, and not measured, in the plane-wave PAW program VASP 6.6.1, and is in the meta-GGA r²SCAN unless it's under another method's name. The cell has 84 sites, on the lattice of r²SCAN in our DFT code, with one mean-value k-point, a cutoff of 500 eV and the PAW files Ga_d_GW, In_d, O_GW_new, Si and Zn_GW. Its charge has a uniform background, and its forces no correction for that. Each run began with a rough one in PBEsol, from neutral atoms, whose mismatch in charge can set off a BRMIX warning there. The form and spin that it starts from were the lowest at this charge in HSE06, in a search of many sites, shapes and spins in our DFT code, on an earlier build, in which this charge is stable for some Fermi levels. That leaves out states whose carrier spreads into the host's bands. Such a search misses a lower form in about 4% of cases. r²SCAN relaxed that start, and moved the light atom (Si#1) by ±0.02 Å along three axes. The other force constants began as the perfect supercell's in r²SCAN, with guessed springs for new bonds. Those that a local mode needs were then calculated, by further moves along it, until at least 95% of it lay along calculated moves. That analysis is by our own code. To compare methods, the screened hybrid HSE06 and the GGAs PBEsol and RPBE were each set to relax the defect in that cell, and to move it there along the highest of those modes, up to three (only the highest of a degenerate set), allowing for a small change in their shape. All keep that one lattice. Each method's own would change its values. There is no dispersion term, spin–orbit coupling, temperature or zero-point expansion of the lattice.", "lab_check": "For modes of heavier atoms, r²SCAN passed a check against 45 measured lines in semiconductors, with none in an oxide. It found no mode for one. Its harmonic values of the rest were 2.0% off on average and 9% at worst, and its changes between defects in one host were 8% off, with the right sign in 269 of the 270 that were over 3%. HSE06 was about 2% off, and PBEsol and RPBE 3 to 4% too low. Over both H and heavier atoms, 45 isotope shifts were 4.6% off. Most of the measured lines were read in abstracts, reviews and tables, and no mode in a gap of the host's bands was among them.", "known_error": "In 95 defects in oxides, nitrides and other crystals with wide gaps, a cell of about twice this size changed local modes by 0.5% on average and 2.6% at most, but for one that relaxed otherwise. A 2×2×2 k-mesh changed those of about 120 defects by 0.2% on average and 3% at most. Harder PAW files at 950 eV changed 115 defects' modes by 0.5% on average and 7% at most. Moving every atom changed three defects' by at most 0.2%. A mode near a band's edge can count as local in one cell and not in another, and one can be missed if it's weakly localised, above all in a gap, or if it lies mostly on a displaced neighbour. Under 1,000 cm⁻¹ HSE06's values, which come from its forces, are now and then rough. ", "definitions": "A local mode here lies outside the perfect crystal's phonon bands (over 1% above their top, or in a gap and 2.5% clear of them), and has at least 30% of its kinetic energy on the light atoms and their neighbours. The defect's other atoms may have modes of their own, which are given apart, and only where they were calculated and lie over 2% above the bands. The point group is that of the atoms within about 3 Å of the defect, to 0.05 Å. Modes that it makes degenerate are given as one, at their mean, since the cell's shape and its k-points can split them, and can lower the point group too. Wavenumbers are harmonic unless they're called anharmonic, and are for each element's commonest isotope. Whether a mode shows in infrared absorption or Raman scattering isn't calculated. A light atom's force constants and own wavenumbers are with every other atom held, along its three principal axes, and aren't lines of a spectrum. Its quartiles are those of the wavenumbers among which its kinetic energy along that axis is shared once all atoms move. Inside the host's bands these are rough, since they rest mostly on the perfect crystal's force constants, and are no sharp lines. A small v is a vacancy.", "notes": ["PBEsol has no value for a mode that may mix strongly with others in that method, or that it found unstable.", "RPBE has no value for a mode that may mix strongly with others in that method, or that it found unstable."], "structure_in_r²SCAN": {"shape": "One Si lies on a 5-fold site of Ga, with 4 O at 1.62 to 1.68 Å. A 5-fold site of Zn is empty, 3.39 Å from the Si.", "point_group": "C1", "atoms_Å": {"Si#1": "0.000 0.000 0.000", "O#2": "1.272 -0.884 0.468", "O#3": "-1.422 -0.736 0.385", "O#4": "-0.021 1.626 0.379", "O#5": "0.037 0.016 -1.677"}, "largest_force_left_eV/Å": 0.009}, "electrons_in_r²SCAN": {"net_spin_μB": 0, "least_gap_within_one_spin_at_the_k_point_eV": 2.86, "energies_of_other_net_spins_above_it_unrelaxed_eV": {"2 μB": 2.89}}, "top_of_the_host's_phonon_bands_in_r²SCAN": "697 cm⁻¹, from the force constants of a perfect cell of 168 sites. Those lack the long-range field of the longest longitudinal optical waves, which may lie higher, or in a gap. Without that field a gap among the optical bands can also close, and a mode in it then isn't listed.", "local_modes": [{"r²SCAN_wavenumber_cm⁻¹": 951, "degeneracy": 1, "lies": "36% above the host's phonon bands", "motion": "It mainly stretches O#2–Si#1.", "shares_of_its_kinetic_energy": {"O#2": 0.56, "Si#1": 0.39}, "moves_for_a_longest_of_1": {"Si#1": "-0.50 0.35 -0.12", "O#2": "0.73 -0.64 0.24", "O#3": "0.15 0.04 -0.03", "O#4": "0.03 -0.14 -0.02"}, "changes_of_bonds_with_those_moves": {"Si#1–O#2": 1.62, "Si#1–O#3": -0.4, "Si#1–O#4": -0.46, "Si#1–O#5": -0.11}, "isotopes_in_r²SCAN": [{"change": "³⁰Si in place of ²⁸Si at Si#1", "wavenumber_cm⁻¹": 939, "shift_cm⁻¹": -12.1}, {"change": "¹⁸O in place of ¹⁶O at O#2", "wavenumber_cm⁻¹": 923, "shift_cm⁻¹": -28.5}], "by_method_cm⁻¹": {"r²SCAN": 951, "HSE06": 959, "PBEsol": 923, "RPBE": 926}, "methods'_range_as_%_of_their_mean": 3.9}, {"r²SCAN_wavenumber_cm⁻¹": 870, "degeneracy": 1, "lies": "25% above the host's phonon bands", "motion": "It mainly stretches O#3–Si#1.", "shares_of_its_kinetic_energy": {"O#3": 0.55, "Si#1": 0.36, "O#4": 0.03, "O#2": 0.02}, "moves_for_a_longest_of_1": {"Si#1": "0.41 0.44 -0.12", "O#2": "0.12 -0.15 0.04", "O#3": "-0.89 -0.42 0.20", "O#4": "-0.03 -0.24 -0.05"}, "changes_of_bonds_with_those_moves": {"Si#1–O#2": 0.13, "Si#1–O#3": 1.58, "Si#1–O#4": -0.64}, "isotopes_in_r²SCAN": [{"change": "³⁰Si in place of ²⁸Si at Si#1", "wavenumber_cm⁻¹": 860, "shift_cm⁻¹": -10.1}, {"change": "¹⁸O in place of ¹⁶O at O#3", "wavenumber_cm⁻¹": 846, "shift_cm⁻¹": -24.3}], "by_method_cm⁻¹": {"r²SCAN": 870, "HSE06": 882, "PBEsol": 839, "RPBE": 849}, "methods'_range_as_%_of_their_mean": 5.0}, {"r²SCAN_wavenumber_cm⁻¹": 814, "degeneracy": 1, "lies": "17% above the host's phonon bands", "motion": "It mainly stretches O#5–Si#1.", "shares_of_its_kinetic_energy": {"O#5": 0.57, "O#4": 0.18, "Si#1": 0.12, "O#2": 0.05, "O#3": 0.04}, "moves_for_a_longest_of_1": {"Si#1": "0.00 -0.18 0.30", "O#2": "0.20 -0.22 0.08", "O#3": "-0.23 -0.10 0.06", "O#4": "-0.06 0.55 0.13", "O#5": "0.01 0.03 -1.00"}, "changes_of_bonds_with_those_moves": {"Si#1–O#2": 0.12, "Si#1–O#3": 0.11, "Si#1–O#4": 0.67, "Si#1–O#5": 1.3}, "isotopes_in_r²SCAN": [{"change": "³⁰Si in place of ²⁸Si at Si#1", "wavenumber_cm⁻¹": 810, "shift_cm⁻¹": -3.4}, {"change": "¹⁸O in place of ¹⁶O at O#5", "wavenumber_cm⁻¹": 799, "shift_cm⁻¹": -14.6}], "by_method_cm⁻¹": {"r²SCAN": 814, "HSE06": 819}, "methods'_range_as_%_of_their_mean": 0.7}, {"r²SCAN_wavenumber_cm⁻¹": 792, "degeneracy": 1, "lies": "14% above the host's phonon bands", "shares_of_its_kinetic_energy": {"O#4": 0.4, "Si#1": 0.29, "O#5": 0.13, "O#2": 0.05, "O#3": 0.05}, "moves_for_a_longest_of_1": {"Si#1": "0.05 -0.37 -0.53", "O#2": "0.26 -0.24 0.09", "O#3": "-0.34 -0.12 0.07", "O#4": "-0.08 0.97 0.23", "O#5": "-0.02 0.00 0.58"}, "changes_of_bonds_with_those_moves": {"Si#1–O#2": 0.28, "Si#1–O#3": 0.36, "Si#1–O#4": 1.48, "Si#1–O#5": -1.11}, "isotopes_in_r²SCAN": [{"change": "³⁰Si in place of ²⁸Si at Si#1", "wavenumber_cm⁻¹": 784, "shift_cm⁻¹": -7.9}, {"change": "¹⁸O in place of ¹⁶O at O#4", "wavenumber_cm⁻¹": 770, "shift_cm⁻¹": -21.9}]}], "light_atoms_in_r²SCAN": [{"atom": "Si#1", "neighbours_Å": {"O#2": 1.618, "O#3": 1.647, "O#4": 1.669, "O#5": 1.678}, "principal_axes": [{"axis": "-0.76 0.63 -0.15", "force_constant_eV/Å²": 48.0, "own_wavenumber_cm⁻¹": 683, "quartiles_cm⁻¹": [320, 560, 950]}, {"axis": "0.65 0.75 -0.12", "force_constant_eV/Å²": 40.6, "own_wavenumber_cm⁻¹": 628, "quartiles_cm⁻¹": [290, 540, 870]}, {"axis": "-0.04 0.19 0.98", "force_constant_eV/Å²": 30.3, "own_wavenumber_cm⁻¹": 543, "quartiles_cm⁻¹": [250, 490, 790]}]}], "bonds_by_method_Å": {"mean from Si#1 to O#2, O#3, O#4 and O#5": {"r²SCAN": 1.653, "HSE06": 1.651, "PBEsol": 1.669, "RPBE": 1.667}}, "host_crystal": {"primitive_cell_Å": ["6.6346 0.0248 0.0275", "-1.6479 2.8543 0.0000", "1.6985 0.9806 8.6074"], "supercell_matrices": {"84 sites": [[1, 2, -1], [0, -2, -1], [-1, 2, 0]]}}, "run_times": ["r²SCAN relaxation, force constants and local modes, in VASP, in the small cell (83 atoms): 6,943 s on 16 vCPUs (AMD EPYC).", "HSE06 relaxation and displacements, in VASP, in the small cell (83 atoms): 7,803 s on 32 vCPUs (AMD EPYC).", "PBEsol relaxation and displacements, in VASP, in the small cell (83 atoms): 1,150 s on 16 vCPUs (AMD EPYC).", "RPBE relaxation and displacements, in VASP, in the small cell (83 atoms): 1,126 s on 16 vCPUs (AMD EPYC).", "r²SCAN single point at another spin, in VASP, in the small cell (83 atoms): 357 s on 16 vCPUs (Intel Xeon)."]}